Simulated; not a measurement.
{"material": "Pbcn V₂C(110) on I4/mmm Ca₂ZnN₂(001)", "family": "metals on semiconductors and insulators", "design": {"substrate": "Ca2ZnN2", "film": "V2C", "fit": 1}, "method": "One abrupt interface between two stoichiometric slabs in vacuum, at 0 K, with the film strained to the substrate. Indices are on the axes of each space group's standard setting. Each crystal was relaxed beforehand in r²SCAN+rVV10 in VASP. The learned potential PET-MAD ranked its faces and endings, and with D3 chose the arrangement, and but for magnetic metals and some other magnets set the film's thinning and inner displacements and each slab's far face, which DFT holds as they are. r²SCAN+rVV10 in our DFT code (PAW, 480 eV, dipole correction) relaxed up to 6 Å on each side of the interface, and the same atoms of each slab alone, for up to three pairs of endings. The values are those of the pair with the highest work of separation less the cost of its two cuts, which is the potential's less what the bare slabs gain in DFT. Band edges are those of the unstrained bulk crystals in HSE06, plus any spin–orbit shift from r²SCAN in VASP, lined up by the atoms' potentials in each slab's middle, and followed to the interface along any field there.", "check_against_measurements": {"summary": "The barriers were compared with published measurements on 249 pairs, whatever face was measured and with a pair's two barriers related by its measured gap, and were 0.45 eV off for electrons and 0.53 for holes (root mean square), with the largest misses on wide gaps. Their differences between two substrates under one metal beat predicting none, though for electrons only narrowly without the gaps of over 5 eV, but those between two metals on one substrate didn't: they were 0.44 eV off against 0.38, though 70% of those measured at 0.2 eV or more had the right sign. The works were compared with those of 62 pairs, mostly from liquid drops on ceramics or glass and then raised by 28% (the median by which the solid metals' calculated surface energies exceed their liquids' measured surface tensions), and were 0.76 J/m² too high on average, most of all on nitrides, SiC and diamond, and their differences were worse than predicting none (1.04 against 0.54 J/m²). The dipole is unchecked. Where two metals' barriers were calculated to differ by 0.65 eV or more, the measured difference was typically a third of that, so a ranking of metals is the calculation's, and may not hold in real contacts. The 25 electron barriers that were calculated at 0.6 eV or less, with 1.5 eV or more for holes, were 0.5 eV too low on average. About a fifth of the library was added after this comparison: most of its magnets, ordered alloys and semimetals, every crystal of over 24 atoms, and those with Pr, Nd or a noble gas. Eleven electron barriers with those metals, seven of them Cr's, were then 0.77 eV off, or 0.43 without Cr on BN, which was 2.2 eV too low. Three more were stopped unfinished.", "properties": {"electron barrier": {"bar": "missed, with an error in a change of substrate of 0.63 eV, against a bar of 0.40 and 1.31 for predicting no change", "least_change_taken_as_resolved": "0.65 eV"}, "hole barrier": {"bar": "missed, with an error in a change of substrate of 0.80 eV, against a bar of 0.40 and 1.71 for predicting no change", "least_change_taken_as_resolved": "0.8 eV"}}, "failed": {"a barrier's change between two metals on one substrate": "an error of 0.44 eV, against a bar of 0.40 and 0.38 for predicting no change", "work of separation": "an error in a change of 1.04 J/m², against a bar of 0.45 and 0.54 for predicting no change"}}, "known_limit": "Against measurements of liquid metals on crystals with a gap, this method's works of separation did worse than predicting no change. They are those of ideal, clean faces, and can be many times the measured ones, above all on diamond, SiC and nitrides. Our DFT code often warns that a k-mesh, which is shifted off Γ, lacks the crystal's symmetry. For 107 bulk crystals with that warning, the HSE06 gaps were within 0.1 eV of VASP's. Its effect on the slabs is untested.", "warnings": ["Nothing tests how far the two crystals would react in time, or whether this interface could be grown. Other faces, endings or oxygen contents can give very different values."], "caution": "Some of these results are doubtful; see the notes after them.", "substrate": {"formula": "Ca2ZnN2", "space_group": "I4/mmm", "lattice_lengths_A": [3.563, 3.563, 12.53], "face": "(001)", "cells_in_the_ending": 1, "outer_planes_before_relaxing": "CaN, Zn at 2.0 Å", "on_the_relaxed_bare_face": "each element's outermost atom lies at a depth of 0.0 Å for Ca, 0.2 Å for N and 2.0 Å for Zn", "hse06_gap_eV": 1.6, "r2scan_rvv10_gap_without_spin_orbit_coupling_eV": 0.94, "spin_orbit_coupling_included": true, "bare_ionisation_energy_eV": 2.53, "bare_electron_affinity_eV": 0.93}, "film": {"formula": "V2C", "space_group": "Pbcn", "lattice_lengths_A": [4.504, 5.737, 4.997], "face": "(110)", "cells_in_the_ending": 1, "outer_planes_before_relaxing": "V₂, V₂ at 0.9 Å, V₂C₂ at 1.7 Å, V₂C₂ at 2.7 Å", "on_the_relaxed_bare_face": "each element's outermost atom lies at a depth of 0.0 Å for V and 1.3 Å for C", "note": "The lattice lengths are the unstrained crystal's, and the bare levels the strained film's.", "bare_work_function_eV": 3.85}, "fit": "2 cells of V₂C(110) on 6 of Ca₂ZnN₂(001), with [001] along [1-10], in 76.2 Å² and 216 atoms; the film is strained by +3.6% and +0.9% in the plane and −1.1% along its normal", "values": {"electron_barrier_eV": 0.83, "hole_barrier_eV": 0.77, "work_of_separation_J_per_m2": 3.05, "shortest_distance_across_A": 1.81, "interface_dipole_eV": 2.09}, "standard_errors": {}, "definitions": {"electron_barrier_eV": "The substrate's conduction edge less the Fermi level.", "hole_barrier_eV": "The Fermi level less the substrate's valence edge.", "work_of_separation_J_per_m2": "The energy to part the interface into two relaxed slabs, with the film still strained.", "shortest_distance_across_A": "The shortest distance between an atom of the substrate and one of the film.", "interface_dipole_eV": "How far joining raises the film's levels against the substrate's, from where a common vacuum level puts them."}, "search": ["the learned potential PET-MAD, with D3's dispersion, relaxed 30 placings of 3 pairs of endings, and has a work of separation of 3.19 J/m² for this one", "Ca₂ZnN₂ ends, before relaxing and in one cell of its face, in CaN, Zn at 2.0 Å", "V₂C ends, before relaxing and in one cell of its face, in V₂, V₂ at 0.9 Å, V₂C₂ at 1.7 Å, V₂C₂ at 2.7 Å"], "other_endings": ["in the same DFT with V₂C ending in V₂, V₂C₂ at 0.9 Å, V₂C₂ at 1.8 Å, V₂ at 2.7 Å, which ranks 0.50 J/m² behind: electron barrier 0.52 eV, hole barrier 1.08 eV, dipole +1.77 eV and work of separation 2.31 J/m², with a bare work function of 3.22 eV for V₂C and V–N nearest across (its joined cell's furthest atom, of V, moved 0.87 Å; less sure, for a field in a slab and an unsettled relaxation)", "in the same DFT with V₂C ending in V₂C₂, V₂C₂ at 1.0 Å, V₂ at 1.8 Å, V₂ at 2.7 Å, which ranks 1.33 J/m² behind: electron barrier 0.34 eV, hole barrier 1.26 eV, dipole +3.32 eV and work of separation 1.68 J/m², with a bare work function of 4.59 eV for V₂C and V–N nearest across (its joined cell's furthest atom, of Ca, moved 0.83 Å; less sure, for a field in a slab)"], "bonding": "shortest distance across 1.81 Å (V–N, the film's atom first); contacts within 1.17 times their covalent radii and 0.7 Å of both atoms' shortest: V–N 13.1 per nm² at 1.81–2.27 Å, V–Ca 5.3 per nm² at 3.12–3.56 Å", "structure": {"cell_A": [[3.563, 3.563, 0.0], [-10.69, 10.69, 0.0], [0.0, 0.0, 51.2]], "symbols": "Ca N Zn N Ca Ca N Zn N Ca Ca N Zn N Ca Ca N Zn N Ca Ca N Zn N Ca Ca N Zn N Ca Ca N Zn N Ca Ca N Zn N Ca Ca N Zn N Ca Ca N Zn N Ca Ca N Zn N Ca Ca N Zn N Ca Ca N Zn N Ca Ca N Zn N Ca Ca N Zn N Ca Ca N Zn N Ca Ca N Zn N Ca Ca N Zn N Ca Ca N Zn N Ca Ca N Zn N Ca Ca N Zn N Ca Ca N Zn N Ca Ca N Zn N Ca Ca N Zn N Ca V V C C C C V V V V V V V V C C C C V V V V V V V V C C C C V V V V V V V V C C C C V V V V V V V V C C C C V V V V V V V V C C C C V V V V V V V V C C C C V V V V V V V V C C C C V V V V V V", "substrate_atoms": 120, "positions_from_the_learned_potential_A": [[-7.13, 7.13, 6.78], [-5.35, 8.91, 7.02], [-5.34, 8.91, 8.85], [-5.34, 8.91, 10.67], [-3.56, 10.69, 10.87], [-5.34, 8.91, 13.04], [-3.56, 10.69, 13.25], [-7.13, 7.13, 15.08], [-7.13, 7.13, 16.91], [-5.34, 8.91, 17.12], [-7.13, 7.13, 19.31], [-5.34, 8.91, 19.52], [-5.34, 8.91, 21.34], [-5.34, 8.91, 23.17], [-7.13, 7.13, 23.38], [-5.32, 8.95, 25.54], [-7.12, 7.17, 25.7], [-6.87, 7.14, 27.53], [-6.8, 7.6, 30.99], [-5.13, 9.1, 29.79], [-7.13, 10.69, 6.78], [-8.91, 8.91, 7.02], [-8.91, 8.91, 8.85], [-8.91, 8.91, 10.67], [-7.13, 10.69, 10.87], [-8.91, 8.91, 13.04], [-7.13, 10.69, 13.25], [-7.13, 10.69, 15.08], [-7.13, 10.69, 16.91], [-8.91, 8.91, 17.12], [-7.13, 10.69, 19.31], [-5.34, 12.47, 19.52], [-5.34, 12.47, 21.34], [-8.91, 8.91, 23.17], [-7.13, 10.69, 23.38], [-8.84, 8.95, 25.61], [-7.07, 10.75, 25.94], [-6.76, 10.78, 27.72], [-6.68, 11.04, 29.63], [-8.6, 9.38, 29.84], [-3.56, 3.56, 6.78], [-1.78, 5.35, 7.02], [-1.78, 5.35, 8.85], [-1.78, 5.34, 10.67], [0.0, 7.13, 10.87], [-1.78, 5.34, 13.04], [-0.0, 7.13, 13.25], [-3.56, 3.56, 15.08], [-3.56, 3.56, 16.91], [-1.78, 5.34, 17.12], [-3.56, 3.56, 19.31], [-1.78, 5.34, 19.52], [-1.78, 5.34, 21.34], [-1.78, 5.34, 23.17], [-3.56, 3.56, 23.38], [-1.86, 5.29, 25.58], [-0.05, 7.04, 25.94], [-0.19, 6.7, 27.72], [-0.53, 6.7, 29.62], [-2.51, 5.07, 29.81], [-3.56, 7.13, 6.78], [-5.35, 5.35, 7.02], [-5.34, 5.35, 8.85], [-5.34, 5.34, 10.67], [-3.56, 7.13, 10.87], [-5.34, 5.34, 13.04], [-3.56, 7.13, 13.25], [-3.56, 7.13, 15.08], [-3.56, 7.13, 16.91], [-5.34, 5.34, 17.12], [-3.56, 7.13, 19.31], [-1.78, 8.91, 19.52], [-1.78, 8.91, 21.34], [-5.34, 5.34, 23.17], [-3.56, 7.13, 23.38], [-1.84, 8.82, 25.52], [-3.56, 7.1, 25.74], [-4.16, 7.0, 27.48], [-3.8, 7.2, 30.65], [-2.18, 8.38, 29.26], [0.0, 0.0, 6.78], [1.78, 1.78, 7.02], [1.78, 1.78, 8.85], [-8.91, 12.47, 10.67], [-7.13, 14.25, 10.87], [1.78, 1.78, 13.04], [3.56, 3.56, 13.25], [0.0, 0.0, 15.08], [0.0, 0.0, 16.91], [1.78, 1.78, 17.12], [0.0, 0.0, 19.31], [1.78, 1.78, 19.52], [1.78, 1.78, 21.34], [1.78, 1.78, 23.17], [0.0, 0.0, 23.38], [1.82, 1.84, 25.55], [0.04, 0.05, 25.87], [0.1, 0.36, 27.65], [0.27, 0.43, 29.53], [-8.4, 12.68, 29.32], [0.0, 3.56, 6.78], [-1.78, 1.78, 7.02], [-1.78, 1.78, 8.85], [-1.78, 1.78, 10.67], [0.0, 3.56, 10.87], [-1.78, 1.78, 13.04], [-0.0, 3.56, 13.25], [0.0, 3.56, 15.08], [0.0, 3.56, 16.91], [-1.78, 1.78, 17.12], [0.0, 3.56, 19.31], [1.78, 5.34, 19.52], [1.78, 5.34, 21.34], [-1.78, 1.78, 23.17], [0.0, 3.56, 23.38], [-1.78, 1.79, 25.55], [-0.06, 3.51, 25.65], [0.13, 3.69, 27.46], [-0.87, 2.83, 30.69], [0.98, 4.79, 29.98], [-5.74, 8.22, 44.27], [-2.07, 6.55, 44.27], [-6.45, 10.11, 44.42], [-3.96, 7.26, 44.42], [-5.76, 12.76, 43.67], [-3.05, 10.13, 43.67], [-4.73, 5.74, 43.51], [-4.94, 10.89, 43.51], [-7.61, 9.85, 42.82], [-3.69, 8.41, 42.82], [-6.28, 7.47, 41.83], [-6.67, 12.43, 41.83], [-3.89, 6.11, 41.06], [-5.31, 10.04, 41.05], [-4.58, 8.09, 41.0], [-7.28, 10.73, 40.99], [-3.66, 10.7, 40.11], [-0.99, 8.03, 40.11], [-7.95, 9.1, 40.07], [-2.95, 8.76, 40.08], [-5.51, 7.75, 39.26], [-6.95, 11.67, 39.25], [-4.27, 5.42, 38.37], [-4.61, 10.4, 38.37], [-7.17, 9.41, 37.56], [-3.27, 7.97, 37.55], [-7.9, 11.37, 37.5], [-5.23, 8.7, 37.49], [-1.62, 8.65, 36.63], [-4.29, 11.33, 36.63], [-5.91, 7.05, 36.59], [-6.26, 12.05, 36.6], [-3.48, 5.7, 35.77], [-4.91, 9.62, 35.76], [-7.62, 8.64, 34.84], [-2.58, 8.36, 34.87], [-5.12, 7.36, 34.02], [-6.62, 11.22, 34.1], [-5.87, 9.28, 34.05], [-3.16, 6.66, 34.02], [-5.11, 11.92, 32.98], [-2.29, 9.25, 33.14], [-3.86, 4.95, 33.21], [-4.28, 10.05, 33.03], [-6.86, 8.91, 32.36], [-2.78, 7.51, 32.23], [-5.34, 6.69, 31.54], [-6.63, 11.19, 31.53], [-0.4, 2.87, 44.27], [-7.41, 11.9, 44.27], [-1.11, 4.76, 44.42], [1.39, 1.92, 44.42], [-0.41, 7.42, 43.67], [2.3, 4.78, 43.67], [-10.08, 11.09, 43.51], [0.41, 5.54, 43.51], [-2.26, 4.5, 42.82], [1.65, 3.07, 42.82], [-0.93, 2.13, 41.83], [-1.32, 7.08, 41.83], [-9.23, 11.46, 41.06], [0.04, 4.7, 41.05], [0.77, 2.74, 41.0], [-1.94, 5.38, 40.99], [1.68, 5.36, 40.11], [-6.33, 13.38, 40.11], [-2.61, 3.75, 40.07], [2.4, 3.42, 40.08], [-0.17, 2.4, 39.26], [-1.6, 6.33, 39.25], [-9.61, 10.76, 38.37], [0.73, 5.05, 38.37], [-1.83, 4.07, 37.56], [2.07, 2.62, 37.55], [-2.56, 6.03, 37.5], [0.11, 3.36, 37.49], [-6.98, 13.99, 36.63], [1.06, 5.99, 36.63], [-0.56, 1.71, 36.59], [-0.9, 6.7, 36.59], [-8.85, 11.05, 35.77], [0.47, 4.28, 35.77], [-2.19, 3.38, 34.87], [2.82, 3.04, 34.85], [0.24, 2.02, 34.0], [-1.21, 5.92, 34.04], [-0.48, 3.98, 34.04], [-8.53, 12.01, 34.06], [0.5, 6.62, 33.11], [3.11, 3.94, 33.0], [-9.2, 10.34, 33.11], [1.19, 4.69, 33.22], [-1.3, 3.6, 32.26], [-8.28, 12.88, 32.35], [0.05, 1.28, 31.17], [-0.65, 6.59, 31.5]], "relaxed_positions_A": [[-7.13, 7.13, 6.78], [-5.35, 8.91, 7.02], [-5.34, 8.91, 8.85], [-5.34, 8.91, 10.67], [-3.56, 10.69, 10.87], [-5.34, 8.91, 13.04], [-3.56, 10.69, 13.25], [-7.13, 7.13, 15.08], [-7.13, 7.13, 16.91], [-5.34, 8.91, 17.12], [-7.13, 7.13, 19.31], [-5.34, 8.91, 19.52], [-5.34, 8.91, 21.34], [-5.34, 8.91, 23.17], [-7.13, 7.13, 23.38], [-5.33, 8.85, 25.58], [-7.06, 7.15, 25.68], [-7.38, 7.1, 27.49], [-6.67, 7.85, 30.82], [-4.91, 9.32, 30.02], [-7.13, 10.69, 6.78], [-8.91, 8.91, 7.02], [-8.91, 8.91, 8.85], [-8.91, 8.91, 10.67], [-7.13, 10.69, 10.87], [-8.91, 8.91, 13.04], [-7.13, 10.69, 13.25], [-7.13, 10.69, 15.08], [-7.13, 10.69, 16.91], [-8.91, 8.91, 17.12], [-7.13, 10.69, 19.31], [-5.34, 12.47, 19.52], [-5.34, 12.47, 21.34], [-8.91, 8.91, 23.17], [-7.13, 10.69, 23.38], [-8.85, 8.98, 25.64], [-7.08, 10.77, 26.02], [-6.52, 10.73, 27.8], [-6.68, 11.07, 29.81], [-8.53, 9.35, 29.83], [-3.56, 3.56, 6.78], [-1.78, 5.35, 7.02], [-1.78, 5.35, 8.85], [-1.78, 5.34, 10.67], [0.0, 7.13, 10.87], [-1.78, 5.34, 13.04], [0.0, 7.13, 13.25], [-3.56, 3.56, 15.08], [-3.56, 3.56, 16.91], [-1.78, 5.34, 17.12], [-3.56, 3.56, 19.31], [-1.78, 5.34, 19.52], [-1.78, 5.34, 21.34], [-1.78, 5.34, 23.17], [-3.56, 3.56, 23.38], [-1.86, 5.29, 25.6], [-0.05, 7.04, 25.98], [-0.21, 6.59, 27.76], [-0.47, 6.67, 29.75], [-2.32, 4.9, 29.78], [-3.56, 7.13, 6.78], [-5.35, 5.35, 7.02], [-5.34, 5.35, 8.85], [-5.34, 5.34, 10.67], [-3.56, 7.13, 10.87], [-5.34, 5.34, 13.04], [-3.56, 7.13, 13.25], [-3.56, 7.13, 15.08], [-3.56, 7.13, 16.91], [-5.34, 5.34, 17.12], [-3.56, 7.13, 19.31], [-1.78, 8.91, 19.52], [-1.78, 8.91, 21.34], [-5.34, 5.34, 23.17], [-3.56, 7.13, 23.38], [-1.82, 8.89, 25.56], [-3.57, 7.09, 25.69], [-3.66, 7.04, 27.53], [-3.87, 6.32, 31.17], [-1.8, 8.61, 29.32], [0.0, 0.0, 6.78], [1.78, 1.78, 7.02], [1.78, 1.78, 8.85], [-8.91, 12.47, 10.67], [-7.13, 14.25, 10.87], [1.78, 1.78, 13.04], [3.56, 3.56, 13.25], [0.0, 0.0, 15.08], [0.0, 0.0, 16.91], [1.78, 1.78, 17.12], [0.0, 0.0, 19.31], [1.78, 1.78, 19.52], [1.78, 1.78, 21.34], [1.78, 1.78, 23.17], [0.0, 0.0, 23.38], [1.83, 1.83, 25.59], [0.05, 0.06, 25.87], [0.03, 0.38, 27.67], [0.27, 0.38, 29.56], [-8.39, 12.63, 29.32], [0.0, 3.56, 6.78], [-1.78, 1.78, 7.02], [-1.78, 1.78, 8.85], [-1.78, 1.78, 10.67], [0.0, 3.56, 10.87], [-1.78, 1.78, 13.04], [0.0, 3.56, 13.25], [0.0, 3.56, 15.08], [0.0, 3.56, 16.91], [-1.78, 1.78, 17.12], [0.0, 3.56, 19.31], [1.78, 5.34, 19.52], [1.78, 5.34, 21.34], [-1.78, 1.78, 23.17], [0.0, 3.56, 23.38], [-1.77, 1.81, 25.56], [-0.04, 3.5, 25.66], [0.17, 3.75, 27.46], [-0.77, 2.84, 30.73], [1.01, 4.74, 30.08], [-5.86, 8.22, 44.36], [-2.18, 6.55, 44.36], [-6.57, 10.11, 44.5], [-4.07, 7.26, 44.5], [-5.87, 12.76, 43.75], [-3.16, 10.13, 43.75], [-4.85, 5.74, 43.59], [-5.05, 10.89, 43.59], [-7.72, 9.85, 42.91], [-3.81, 8.41, 42.91], [-6.39, 7.47, 41.92], [-6.78, 12.43, 41.92], [-4.0, 6.11, 41.14], [-5.42, 10.04, 41.14], [-4.69, 8.09, 41.08], [-7.39, 10.73, 41.08], [-3.78, 10.7, 40.2], [-1.1, 8.03, 40.2], [-8.07, 9.1, 40.16], [-3.06, 8.76, 40.16], [-5.63, 7.75, 39.34], [-7.06, 11.67, 39.34], [-4.38, 5.42, 38.45], [-4.73, 10.4, 38.45], [-7.29, 9.41, 37.64], [-3.39, 7.97, 37.64], [-8.02, 11.37, 37.58], [-5.35, 8.7, 37.58], [-1.72, 8.63, 36.72], [-4.4, 11.32, 36.71], [-6.02, 7.03, 36.67], [-6.37, 12.04, 36.68], [-3.57, 5.66, 35.83], [-4.99, 9.6, 35.85], [-7.76, 8.67, 34.94], [-2.68, 8.33, 34.98], [-5.24, 7.34, 34.18], [-6.71, 11.22, 34.18], [-6.03, 9.26, 34.16], [-3.25, 6.62, 34.09], [-5.15, 11.9, 33.06], [-2.4, 9.25, 33.27], [-3.93, 5.03, 33.03], [-4.37, 9.99, 33.32], [-6.9, 8.84, 32.41], [-2.93, 7.5, 32.35], [-5.62, 6.61, 31.63], [-6.68, 11.23, 31.66], [-0.51, 2.87, 44.36], [-7.53, 11.9, 44.36], [-1.22, 4.76, 44.5], [1.27, 1.92, 44.5], [-0.53, 7.42, 43.75], [2.19, 4.78, 43.75], [-10.19, 11.09, 43.59], [0.29, 5.54, 43.59], [-2.38, 4.5, 42.91], [1.54, 3.07, 42.91], [-1.05, 2.13, 41.92], [-1.44, 7.08, 41.92], [-9.35, 11.46, 41.14], [-0.08, 4.7, 41.14], [0.65, 2.74, 41.08], [-2.05, 5.38, 41.08], [1.57, 5.36, 40.2], [-6.45, 13.38, 40.2], [-2.72, 3.75, 40.16], [2.28, 3.42, 40.16], [-0.28, 2.41, 39.34], [-1.72, 6.33, 39.34], [-9.73, 10.76, 38.45], [0.62, 5.05, 38.45], [-1.94, 4.07, 37.64], [1.96, 2.62, 37.64], [-2.67, 6.03, 37.58], [-0.0, 3.36, 37.58], [-7.08, 13.99, 36.72], [0.96, 6.0, 36.7], [-0.67, 1.71, 36.64], [-1.0, 6.69, 36.67], [-8.94, 11.02, 35.84], [0.39, 4.28, 35.86], [-2.28, 3.44, 34.94], [2.71, 3.04, 34.94], [0.14, 2.03, 34.11], [-1.25, 6.0, 34.12], [-0.55, 4.05, 34.14], [-8.63, 12.0, 34.14], [0.47, 6.7, 33.14], [3.03, 3.96, 33.06], [-9.3, 10.31, 33.18], [1.14, 4.74, 33.32], [-1.23, 3.59, 32.34], [-8.36, 12.86, 32.43], [0.07, 1.28, 31.21], [-0.75, 6.47, 31.6]], "largest_force_eV_per_A": 0.075}, "notes_on_the_results": {"warnings": ["The joined cell has rearranged, moving an atom of N in Ca₂ZnN₂ by 1.9 Å, and another search could end elsewhere.", "The crystals have begun to react or mix, and the values include that. These atoms have lost at least half of their shortest bonds to their own crystal, and are bonded to the other: 3 N of Ca₂ZnN₂ (from Zn to V) and 1 Ca of Ca₂ZnN₂ (from N to V)."]}, "run_times": ["structure search with the learned potential PET-MAD and D3 (216 atoms): 368 s on 16 vCPUs (AMD EPYC).", "r²SCAN+rVV10 potentials and edges of a bulk crystal in our DFT code (5 atoms): 7 s on 16 vCPUs (Intel Xeon).", "HSE06 band edges of a bulk crystal in our DFT code (5 atoms): 6 s on 16 vCPUs (AMD EPYC).", "r²SCAN+rVV10 relaxation of a slab in our DFT code, 6 runs (96 to 216 atoms): 134 to 1,776 s each on 16 vCPUs (AMD EPYC, Intel Xeon).", "r²SCAN+rVV10 single point of a slab in our DFT code, 2 runs (216 atoms): 231 to 334 s each on 60 vCPUs (Intel Xeon).", "r²SCAN+rVV10 single point of a slab in our DFT code, 4 runs (96 to 120 atoms): 42 to 157 s each on 16 vCPUs (AMD EPYC, Intel Xeon).", "r²SCAN+rVV10 relaxation of a slab in our DFT code, 3 runs (216 atoms): 3,721 to 6,402 s each on 16 vCPUs (Intel Xeon).", "r²SCAN+rVV10 single point of a slab in our DFT code (216 atoms): 1,683 s on 60 vCPUs (Intel Xeon)."]}